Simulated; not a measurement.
{"formula": "CaAg2F8", "space_group": "P4/mcc", "property": "Bader charges", "method": {"name": "r²SCAN, with Bader's analysis of the density", "program": "our DFT code", "known_error": "In our tests on over 100 crystals, our DFT code's and VASP's mean charges of an element differed by 0.01 e in the median, and by about 0.3 e at most, in perchlorates, where our DFT code's match a calculation with all the electrons."}, "notes": ["A Bader charge is not an oxidation state: in a salt it's usually smaller, and in an alloy it also counts how the atoms share the space.", "Our own script averages the atoms' charges, and gives any maximum of the density on a bond between two like atoms of a non-metal or metalloid to those atoms.", "The remaining notes are on the crystal's structure and ground state.", "In our tests on oxides and fluorides of Cu or Ag that is beyond divalent, the gap in r²SCAN was typically 45 to 65% narrower than HSE06's, which may itself be too wide."], "values": {"mean_charges_e": {"Ag": 1.55, "Ca": 1.72, "F": -0.6}, "mean_basin_volumes_Å3": {"Ag": 14.2, "Ca": 11.3, "F": 14.8}}, "structure": {"cell": {"a": 5.583, "c": 10.602}, "sites": [["Ag", "4e", 0, 0.5, 0], ["Ca", "2a", 0, 0, 0.25], ["F", "16n", 0.1594, 0.3081, 0.1251]], "relaxed_in": "r²SCAN", "starting_structure": "a guess, made by putting other elements into another crystal's structure, and relaxing or resizing it with learned potentials"}, "ground_state": {"method": "r²SCAN", "program": "our DFT code", "energy_above_hull_meV_per_atom": 0, "magnetic_order": "none"}, "notes_on_the_results": {"notes": ["The basins leave out 4% of the cell, where the density is under 0.001 electrons per bohr³."]}, "run_times": {"this_property": ["Our DFT code, r²SCAN single point with Bader charges (22 atoms, 128 k-points): 23 s on 4 vCPUs (AMD EPYC)."]}}